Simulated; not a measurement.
{"reaction": "WH(O)2Cl + AlH3 → WH2(O)2 + AlH2Cl", "what": "Exchange of ligands in the gas: Cl on W changes places with H on the Al of AlH3.", "about": "One reaction of two uncharged molecules in the gas. The first is a precursor for atomic layer or chemical vapour deposition, a fragment of one or the product of its earlier exchanges, and the other a co-reactant, etchant, by-product or radical that it may meet. Such reactions run where doses overlap, and are only analogues of those on a surface. The reaction was listed by rule, so the same pair may react faster in another way, and its molecules may never have been made. Each is taken as a monomer, though some, such as BH3 and many of Al's, dimerise. Formulas show which atoms are joined, and no multiple bonds.", "method": {"program": "PySCF 2.15.1, in Gaussian basis sets with density fitting. Elements beyond Kr have scalar-relativistic core potentials, and lighter ones no relativity.", "search": "The learned potential OrbMol-v2 searched each molecule's shapes, conformers and spins. It sought the path from random guesses with the bonds half made, and by drawing the free molecules together, and followed each saddle down on both sides. Isomers of one complex are taken to interconvert freely.", "structures": "The lowest few forms of each molecule and the lowest path's saddles were relaxed in ωB97X-D3(BJ), in def2-TZVP with def2-SVP on C and H. So were that path's intermediates, and the reactants' complex and the deepest one where the potential binds them by over 34 kJ/mol, in one whole spin. That functional also gave the harmonic vibrations (by finite differences), the dipoles, the Mayer bond orders and the Hirshfeld charges, whose free atoms are spherical, spin-restricted Hartree–Fock ones.", "energies": "Single points on those structures in def2-TZVPD, with no counterpoise correction. ωB97M-V is the main method, and each molecule has the spin that is lowest in it. Open shells are unrestricted, and so is a singlet saddle, pair's complex or molecule with a partly filled d shell, where ωB97X-D3(BJ) finds that lower. Those states were tested for stability only in that functional, from which the others start. The d⁰ molecules of Cr, Ru and Os were tested too, unless a doubt says otherwise, but are taken as open shells only where all four functionals prefer that by 8 kJ/mol or more, since exact exchange favours it. Other singlet molecules are restricted and untested. r²SCAN has no exact exchange, and usually puts barriers too low. Spin–orbit coupling is left out, but for the levels of free O, OH and halogen atoms, which are from separate first-order PBE0 runs in our DFT code.", "CCSD(T)": "On restricted Hartree–Fock orbitals with a frozen core, in def2-TZVPP, plus MP2's change on going to def2-QZVPP. It isn't extrapolated to a complete basis. Transition metals' outer s and p shells, and the d shells of Ga to Br and In to I, are correlated in these valence bases with no counterpoise correction, which overbinds their saddles and complexes (by up to 26 kJ/mol, or 39%, in a few tests in MP2).", "thermal_terms": "Ideal gases at 1 bar, of rigid rotors with unscaled harmonic vibrations, each in one conformer. The entropy of modes under about 100 cm⁻¹ is damped by Grimme's formula. All the methods share these terms.", "rates": "Transition-state theory from the free reactants over each saddle, with Eckart's tunnelling. That is in series with their meeting, as hard spheres 5 Å across, and with the products' parting, by detailed balance with such a meeting (or for a single product, with its falling apart at kT/h). They're forward rates, in the limit of high pressure, with any complex in a steady state. An error of 10 kJ/mol changes one eightfold at 300 °C. The shared entropies' error can be tenfold too, and isn't in the spread."}, "known_errors": ["Against measurements on small molecules, ωB97M-V missed three of our five marks. Its reaction enthalpies are off by 7 kJ/mol on average (8%) in 27 cases with no transition metal, which passed, and by 20 (24%) in 14 with one, which missed. Its 16 rates of abstraction are off threefold on average, which passed. Its 12 other rates are off twentyfold, and their changes between like cases by 106%, which missed. The worst are its only two of transition metals: Ti(NMe2)4 with NH3 is ten million times too slow, for no known reason, and Fe(CO)4 with H2, which changes spin, 20,000 times too fast. Its 20 activation energies are off by 7 kJ/mol (42%), which missed. In that order CCSD(T), which lacks that Ti case, is off by 6%, 16%, elevenfold, eightfold and 21%. Four more cases have no calculated rate. Nearly all the rates are of silanes and germanes, and none is of Mo, W, Ru, Rh or Ir, nor of an exchange between centres, a silylation, an addition to an oxo or a transfer of O.", "In 47 random cases with a rate, most of them small, a separate search from other random starts gave one over ten times higher in 1 (2%), by 300,000 times, and over ten times lower in 2.", "DFT refines only the potential's lowest saddle for a stage, unless that fails. "], "molecules": {"WH(O)2Cl": {"spin": "singlet", "reacting_bonds": ["W–Cl 2.26 Å, order 1.08"], "charges_e": ["W +0.77"], "dipole_D": 2.14, "symmetry_number": 1}, "AlH3": {"spin": "singlet", "reacting_bonds": ["Al–H 1.59 Å, order 0.95"], "charges_e": ["Al +0.49"], "dipole_D": 0.0, "symmetry_number": 6}, "WH2(O)2": {"spin": "singlet", "reacting_bonds": ["W–H 1.73 Å, order 0.97"], "charges_e": ["W +0.78"], "dipole_D": 2.79, "symmetry_number": 2}, "AlH2Cl": {"spin": "singlet", "reacting_bonds": ["Al–Cl 2.10 Å, order 1.18"], "charges_e": ["Al +0.52"], "dipole_D": 1.3, "symmetry_number": 2}}, "reaction_enthalpy_at_298_K_kJ_mol": {"ωB97M-V": -14.1, "PW6B95-D3(BJ)": -8.7, "PBE0-D3(BJ)": -8.8, "r²SCAN-D4": -7.1, "CCSD(T)": -10.0, "range": "7.0 kJ/mol, 72% of their mean size", "signs": "agree"}, "of_which_zero_point_kJ_mol": 4.2, "reaction_entropy_at_298_K_J_mol_K": 6.5, "ωB97M-V_reaction_free_energy_at_1_bar_kJ_mol": {"100 °C": -16.6, "200 °C": -17.2, "300 °C": -17.7, "400 °C": -18.3}, "paths": [{"whole_spin": "singlet", "tries": 64, "path": "The lowest found. A lower one may exist.", "stages": [{"saddle_between": "the reactants' complex and an intermediate that of the reacting bonds has only the old W–Cl and the new W–H, by descents in DFT", "imaginary_mode_cm-1": "481i", "enthalpy_over_the_free_reactants_at_298_K_kJ_mol": {"ωB97M-V": -89.7, "PW6B95-D3(BJ)": -88.4, "PBE0-D3(BJ)": -90.0, "r²SCAN-D4": -87.6, "CCSD(T)": -82.0, "range": "8.0 kJ/mol, 9% of their mean size", "signs": "agree"}, "of_which_zero_point_kJ_mol": 10.0, "entropy_at_298_K_J_mol_K": -152.2, "parting": ["W–Cl 2.30 Å, order 1.05", "Al–H 2.34 Å, order 0.13"], "forming": ["W–H 1.78 Å, order 0.81", "Al–Cl 3.91 Å, order 0.00"], "other_bonds_between_the_two": ["W–Al 2.84 Å, order 0.16", "O–Al 1.82 Å, order 0.79"], "charge_on_the_first_reactants_atoms_e": -0.16, "structure_Å": "W 0.00 0.00 0.00; Cl -1.87 0.18 1.32; H 0.43 0.24 -1.62; O 1.29 1.11 0.57; O 0.20 -1.68 -0.21; Al 0.76 2.74 -0.04; H -0.05 3.58 1.01; H -0.92 1.30 -0.80; H 1.49 3.22 -1.34"}, {"saddle_between": "an intermediate that of the reacting bonds has only the old W–Cl and the new W–H and the products' complex, by descents in DFT", "imaginary_mode_cm-1": "31i", "enthalpy_over_the_free_reactants_at_298_K_kJ_mol": {"ωB97M-V": -127.8, "PW6B95-D3(BJ)": -124.6, "PBE0-D3(BJ)": -125.2, "r²SCAN-D4": -121.4, "CCSD(T)": -117.7, "range": "10.1 kJ/mol, 8% of their mean size", "signs": "agree"}, "of_which_zero_point_kJ_mol": 12.8, "entropy_at_298_K_J_mol_K": -150.5, "parting": ["W–Cl 2.37 Å, order 1.00", "Al–H 4.37 Å, order 0.00"], "forming": ["W–H 1.69 Å, order 0.96", "Al–Cl 4.36 Å, order 0.00"], "other_bonds_between_the_two": ["O–Al 1.72 Å, order 0.97"], "charge_on_the_first_reactants_atoms_e": -0.28, "structure_Å": "W 0.00 0.00 0.00; Cl -0.35 -1.33 1.93; H -0.44 1.08 1.22; O 1.05 1.15 -0.66; O -1.36 -0.39 -1.15; Al -2.79 -1.20 -1.68; H -2.57 -2.53 -2.48; H 1.24 -1.15 -0.01; H -4.15 -0.49 -1.33"}], "lowest_complexes_found": [{"what": "the products' complex", "enthalpy_over_the_free_reactants_at_298_K_kJ_mol": {"ωB97M-V": -167.9, "PW6B95-D3(BJ)": -162.4, "PBE0-D3(BJ)": -162.3, "r²SCAN-D4": -158.0, "range": "9.9 kJ/mol, 6% of their mean size", "signs": "agree"}, "entropy_at_298_K_J_mol_K": -152.2, "parting": ["W–Cl 2.40 Å, order 0.71", "Al–H 3.91 Å, order 0.00"], "forming": ["W–H 1.71 Å, order 0.93", "Al–Cl 2.44 Å, order 0.46"], "other_bonds_between_the_two": ["O–Al 1.81 Å, order 0.79"], "charge_on_the_first_reactants_atoms_e": -0.04}, {"what": "an intermediate that of the reacting bonds has only the old W–Cl and the new W–H", "enthalpy_over_the_free_reactants_at_298_K_kJ_mol": {"ωB97M-V": -169.0, "PW6B95-D3(BJ)": -162.5, "PBE0-D3(BJ)": -164.4, "r²SCAN-D4": -160.1, "range": "8.9 kJ/mol, 5% of their mean size", "signs": "agree"}, "entropy_at_298_K_J_mol_K": -129.9, "parting": ["W–Cl 2.30 Å, order 1.04", "Al–H 4.71 Å, order 0.00"], "forming": ["W–H 1.70 Å, order 0.94", "Al–Cl 4.94 Å, order 0.00"], "other_bonds_between_the_two": ["O–Al 1.72 Å, order 1.00"], "charge_on_the_first_reactants_atoms_e": -0.25}, {"what": "the reactants' complex", "enthalpy_over_the_free_reactants_at_298_K_kJ_mol": {"ωB97M-V": -114.1, "PW6B95-D3(BJ)": -120.1, "PBE0-D3(BJ)": -120.1, "r²SCAN-D4": -122.6, "range": "8.5 kJ/mol, 7% of their mean size", "signs": "agree"}, "entropy_at_298_K_J_mol_K": -152.7, "parting": ["W–Cl 2.25 Å, order 1.15", "Al–H 1.72 Å, order 0.49"], "forming": ["W–H 2.03 Å, order 0.42", "Al–Cl 3.95 Å, order 0.00"], "other_bonds_between_the_two": ["W–Al 2.83 Å, order 0.22", "O–Al 1.90 Å, order 0.60"], "charge_on_the_first_reactants_atoms_e": 0.05}]}], "rates": {"°C": [100, 200, 300, 400], "log10_rate_constant_cm3_per_molecule_and_s": {"ωB97M-V": [-9.4, -9.3, -9.3, -9.3], "PW6B95-D3(BJ)": [-9.4, -9.3, -9.3, -9.3], "PBE0-D3(BJ)": [-9.4, -9.3, -9.3, -9.3], "r²SCAN-D4": [-9.4, -9.4, -9.3, -9.3], "CCSD(T)": [-9.4, -9.3, -9.3, -9.3], "range": [0.0, 0.1, 0.0, 0.0]}, "ωB97M-V_log10_chance_per_collision": [0.0, 0.0, 0.0, 0.0], "ωB97M-V_limited_at_300_°C_by": "the reactants' meeting, so this is only a ceiling, and the need to line up can make the real rate far lower", "ωB97M-V_tunnelling_factor_at_the_highest_saddle": [1.0, 1.0, 1.0, 1.0]}, "doubts": ["Some of these results are doubtful; see the notes after them."], "notes_on_the_results": {"doubts": ["Its highest saddle lies below the free reactants in electronic energy, where transition-state theory overstates the rate. No barrier was sought on the way into the complex before it.", "At 100 °C and 1 bar a complex's free energy in ωB97M-V is 103 kJ/mol under both the free reactants' and the products'. So once collisions have cooled it the pair can be held there, and the products may come far more slowly than this rate, which counts only free reactants."]}, "run_times": ["search over shapes, conformers and spins, with the learned potential OrbMol-v2, 4 runs (4 to 5 atoms): 13 to 21 s each on 4 vCPUs (AMD EPYC, Intel Xeon).", "ωB97X-D3(BJ) relaxations and vibrations, and single points in four functionals, in PySCF (5 atoms): 89 s on 8 vCPUs (Intel Xeon).", "ωB97X-D3(BJ) relaxations and vibrations, and single points in four functionals, in PySCF, 3 runs (4 to 5 atoms): 15 to 74 s each on 4 vCPUs (AMD EPYC).", "search for a reaction's path, with the learned potential OrbMol-v2 (9 atoms): 151 s on 16 vCPUs (AMD EPYC).", "ωB97X-D3(BJ) saddle search and vibrations, and single points in four functionals, in PySCF, 2 runs (9 atoms): 2,008 to 2,268 s each on 8 vCPUs (Intel Xeon).", "ωB97X-D3(BJ) relaxation of a complex, its vibrations, and single points in four functionals, in PySCF, 3 runs (9 atoms): 341 to 503 s each on 8 vCPUs (AMD EPYC, Intel Xeon).", "CCSD(T) in a triple-zeta basis, and MP2 in that and a quadruple-zeta one, in PySCF, 3 runs (5 to 9 atoms): 80 to 1,295 s each on 8 vCPUs (AMD EPYC, Intel Xeon).", "CCSD(T) in a triple-zeta basis, and MP2 in that and a quadruple-zeta one, in PySCF, 3 runs (4 to 5 atoms): 7 to 81 s each on 4 vCPUs (AMD EPYC)."]}